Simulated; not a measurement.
{"material": "Immm Li₂PdO₂(011) on P6₃/mmc MgMoN₂(0001)", "family": "junctions of semiconductors and insulators", "design": {"substrate": "MgMoN2", "film": "Li2PdO2", "fit": 1}, "method": "One abrupt interface between two stoichiometric slabs in vacuum, at 0 K, with the film strained to the substrate. Indices are on the axes of each space group's standard setting. Each crystal was relaxed beforehand in r²SCAN+rVV10 in VASP. The learned potential PET-MAD ranked its faces and endings, and with D3 chose the arrangement, and but for magnetic metals and some other magnets set the film's thinning and inner displacements and each slab's far face, which DFT holds as they are. r²SCAN+rVV10 in our DFT code (PAW, 480 eV, dipole correction) relaxed up to 6 Å on each side of the interface, and the same atoms of each slab alone, for up to three pairs of endings. The values are those of the pair with the highest work of separation less the cost of its two cuts, which is the potential's less what the bare slabs gain in DFT. Band edges are those of the unstrained bulk crystals in HSE06, plus any spin–orbit shift from r²SCAN in VASP, lined up by the atoms' potentials in each slab's middle, and followed to the interface along any field there.", "check_against_measurements": {"summary": "The valence offsets were compared with published measurements on 103 pairs, whatever face was measured, and the conduction offsets on 40, many of them derived from measured gaps. They were 0.91 and 0.93 eV off (root mean square). Half of the valence offsets were within 0.38 eV, but 19 missed by over 1 eV, and the worst by 3.9 eV. Sorted afterwards, those with a face that is said to be made neutral by a partly filled plane, or with a warning of a field, did no better than predicting no change, and those with a gap of over 6 eV were about 1.2 eV off. The work and the dipole are unchecked. About a fifth of the library was added after this comparison: most of its magnets, ordered alloys and semimetals, every crystal of over 24 atoms, and those with Pr, Nd or a noble gas.", "properties": {"valence offset": {"bar": "missed, with a mean error in a change of 0.92 eV, against a bar of 0.35 and 1.76 for predicting no change", "least_change_taken_as_resolved": "0.95 eV"}, "conduction offset": {"bar": "missed, with a mean error in a change of 0.70 eV, against a bar of 0.35 and 1.42 for predicting no change", "least_change_taken_as_resolved": "0.95 eV"}}}, "known_limit": "Our DFT code often warns that a k-mesh, which is shifted off Γ, lacks the crystal's symmetry. For 107 bulk crystals with that warning, the HSE06 gaps were within 0.1 eV of VASP's. Its effect on the slabs is untested.", "warnings": ["Nothing tests how far the two crystals would react in time, or whether this interface could be grown. Other faces, endings or oxygen contents can give very different values."], "caution": "Some of these results are doubtful; see the notes after them.", "substrate": {"formula": "MgMoN2", "space_group": "P6_3/mmc", "lattice_lengths_A": [2.906, 2.906, 10.504], "face": "(0001)", "cells_in_the_ending": 2, "outer_planes_before_relaxing": "Mg, N₂ at 1.3 Å, Mo₂ at 2.6 Å", "on_the_relaxed_bare_face": "each element's outermost atom lies at a depth of 0.0 Å for Mg, 1.1 Å for N and 2.4 Å for Mo", "hse06_gap_eV": 1.28, "r2scan_rvv10_gap_without_spin_orbit_coupling_eV": 0.87, "spin_orbit_coupling_included": true, "bare_ionisation_energy_eV": 3.1, "bare_electron_affinity_eV": 1.82}, "film": {"formula": "Li2PdO2", "space_group": "Immm", "lattice_lengths_A": [2.988, 3.732, 9.159], "face": "(011)", "cells_in_the_ending": 1, "outer_planes_before_relaxing": "Li, O at 0.5 Å, Pd at 1.0 Å, O at 1.6 Å", "on_the_relaxed_bare_face": "each element's outermost atom lies at a depth of 0.0 Å for Li, 0.4 Å for O and 0.9 Å for Pd", "note": "The lattice lengths are the unstrained crystal's, and the bare levels the strained film's.", "hse06_gap_eV": 3.25, "r2scan_rvv10_gap_without_spin_orbit_coupling_eV": 1.61, "spin_orbit_coupling_included": true, "bare_ionisation_energy_eV": 4.9, "bare_electron_affinity_eV": 1.65}, "fit": "2 cells of Li₂PdO₂(011) on 4 of MgMoN₂(0001), with [100] along [11-20], in 29.3 Å² and 150 atoms; the film is strained by +1.8% and −2.8% in the plane and +0.1% along its normal", "values": {"valence_offset_eV": -2.76, "conduction_offset_eV": -0.79, "work_of_separation_J_per_m2": 2.66, "shortest_distance_across_A": 1.9, "interface_dipole_eV": -0.96, "alignment": "staggered (type II), with the lower conduction edge in Li₂PdO₂ and the higher valence edge in MgMoN₂"}, "standard_errors": {"valence_offset_eV": 0.2, "conduction_offset_eV": 0.2, "interface_dipole_eV": 0.2}, "definitions": {"valence_offset_eV": "The film's valence edge less the substrate's.", "conduction_offset_eV": "The film's conduction edge less the substrate's.", "work_of_separation_J_per_m2": "The energy to part the interface into two relaxed slabs, with the film still strained.", "shortest_distance_across_A": "The shortest distance between an atom of the substrate and one of the film.", "interface_dipole_eV": "How far joining raises the film's levels against the substrate's, from where a common vacuum level puts them.", "standard_errors": "Rough allowances for tied endings, a field in a slab, charge in r²SCAN's bands or a semimetal's gap on the k-mesh. They aren't statistical, and leave out the method's own error."}, "search": ["the learned potential PET-MAD, with D3's dispersion, relaxed 32 placings, and has a work of separation of 3.22 J/m² for this one", "MgMoN₂(0001) is made neutral by a partly filled outer plane, and ends, before relaxing and in 2 cells of its face, in Mg, N₂ at 1.3 Å, Mo₂ at 2.6 Å", "Li₂PdO₂ ends, before relaxing and in one cell of its face, in Li, O at 0.5 Å, Pd at 1.0 Å, O at 1.6 Å"], "other_endings": [], "bonding": "shortest distance across 1.90 Å (Li–N, the film's atom first); contacts within 1.17 times their covalent radii and 0.7 Å of both atoms' shortest: Li–N 20.5 per nm² at 1.90–2.02 Å, O–Mg 13.7 per nm² at 2.08–2.19 Å, Li–Mg 3.4 per nm² at 2.75 Å", "structure": {"cell_A": [[2.906, 0.0, 0.0], [0.0, 10.068, 0.0], [0.0, 0.0, 64.0]], "symbols": "Mg N N Mo Mo N N Mg Mg N N Mo Mo N N Mg Mg N N Mo Mo N N Mg Mg N N Mo Mo N N Mg Mg N N Mo Mo N N Mg Mg N N Mo Mo N N Mg Mg N N Mo Mo N N Mg Mg N N Mo Mo N N Mg Mg N N Mo Mo N N Mg Mg N N Mo Mo N N Mg Li O Pd O Li Li O Pd O Li Li O Pd O Li Li O Pd O Li Li O Pd O Li Li O Pd O Li Li O Pd O Li Li O Pd O Li Li O Pd O Li Li O Pd O Li Li O Pd O Li Li O Pd O Li Li O Pd O Li Li O Pd O Li", "substrate_atoms": 80, "positions_from_the_learned_potential_A": [[0.0, 0.04, 7.38], [1.46, 4.21, 8.55], [0.0, 1.66, 8.62], [1.45, 0.85, 9.86], [0.0, 3.34, 9.8], [1.45, 4.18, 11.1], [0.0, 1.69, 11.14], [0.0, 10.06, 12.44], [1.45, 2.52, 12.44], [1.45, 0.84, 13.78], [0.0, 3.36, 13.78], [1.45, 4.19, 15.07], [0.0, 1.68, 15.07], [1.45, 0.84, 16.36], [0.0, 3.36, 16.36], [0.0, 0.0, 17.7], [1.45, 2.52, 17.7], [1.45, 4.19, 19.03], [0.0, 1.68, 19.03], [1.45, 0.84, 20.32], [0.0, 3.36, 20.32], [1.45, 4.19, 21.62], [0.0, 1.68, 21.62], [0.0, 0.0, 22.95], [1.45, 2.52, 22.95], [1.45, 0.84, 24.28], [0.0, 3.36, 24.28], [1.45, 4.19, 25.58], [0.0, 1.68, 25.58], [1.45, 0.84, 26.87], [0.0, 3.36, 26.87], [0.0, 0.0, 28.2], [1.45, 2.52, 28.2], [1.45, 4.2, 29.52], [0.01, 1.68, 29.53], [1.46, 0.84, 30.82], [2.9, 3.35, 30.8], [1.43, 4.15, 32.08], [0.0, 1.72, 32.09], [1.49, 2.42, 33.51], [0.0, 5.07, 7.38], [1.46, 9.25, 8.55], [0.0, 6.7, 8.62], [1.45, 5.89, 9.86], [0.0, 8.37, 9.8], [1.45, 9.21, 11.1], [0.0, 6.73, 11.14], [0.0, 5.03, 12.44], [1.45, 7.56, 12.44], [1.45, 5.87, 13.78], [0.0, 8.39, 13.78], [1.45, 9.23, 15.07], [0.0, 6.71, 15.07], [1.45, 5.87, 16.36], [0.0, 8.39, 16.36], [0.0, 5.03, 17.7], [1.45, 7.55, 17.7], [1.45, 9.23, 19.03], [0.0, 6.71, 19.03], [1.45, 5.87, 20.32], [0.0, 8.39, 20.32], [1.45, 9.23, 21.62], [0.0, 6.71, 21.62], [0.0, 5.03, 22.95], [1.45, 7.55, 22.95], [1.45, 5.87, 24.28], [0.0, 8.39, 24.28], [1.45, 9.23, 25.58], [0.0, 6.71, 25.58], [1.45, 5.87, 26.87], [0.0, 8.39, 26.87], [2.9, 5.04, 28.2], [1.46, 7.55, 28.2], [1.46, 9.24, 29.51], [0.01, 6.71, 29.53], [1.46, 5.88, 30.82], [0.02, 8.39, 30.79], [1.49, 9.19, 32.07], [0.02, 6.76, 32.09], [1.43, 7.42, 33.54], [2.38, 5.81, 56.62], [0.93, 6.9, 56.19], [2.38, 8.24, 55.71], [0.93, 9.57, 55.21], [0.93, 5.77, 54.63], [0.93, 9.21, 53.31], [0.93, 5.43, 52.77], [2.38, 6.75, 52.27], [0.93, 8.07, 51.76], [2.38, 9.34, 51.24], [0.93, 7.78, 49.86], [2.38, 9.04, 49.34], [2.38, 5.32, 48.82], [0.93, 6.64, 48.31], [2.38, 7.9, 47.78], [0.93, 6.34, 46.4], [2.38, 7.61, 45.88], [0.93, 8.92, 45.37], [0.93, 5.21, 44.85], [2.38, 6.47, 44.33], [0.93, 4.91, 42.94], [2.38, 6.17, 42.42], [0.93, 7.49, 41.91], [2.38, 8.81, 41.39], [2.38, 5.04, 40.87], [2.38, 8.51, 39.49], [2.38, 4.74, 38.97], [0.93, 6.05, 38.46], [2.39, 7.39, 37.96], [0.94, 8.6, 37.46], [2.42, 7.03, 36.13], [0.96, 8.2, 35.43], [0.88, 4.58, 35.17], [2.32, 5.9, 34.69], [0.12, 0.05, 33.02], [0.93, 0.77, 56.62], [2.38, 1.87, 56.19], [0.93, 3.21, 55.71], [2.38, 4.54, 55.21], [2.38, 0.74, 54.63], [2.38, 4.18, 53.31], [2.38, 0.4, 52.77], [0.93, 1.72, 52.27], [2.38, 3.04, 51.76], [0.93, 4.3, 51.24], [2.38, 2.74, 49.86], [0.93, 4.01, 49.34], [0.93, 0.29, 48.82], [2.38, 1.61, 48.31], [0.93, 2.87, 47.78], [2.38, 1.31, 46.4], [0.93, 2.57, 45.88], [2.38, 3.89, 45.37], [2.38, 0.17, 44.85], [0.93, 1.44, 44.33], [2.38, 9.94, 42.94], [0.93, 1.14, 42.42], [2.38, 2.46, 41.91], [0.93, 3.77, 41.39], [0.93, 0.0, 40.87], [0.93, 3.47, 39.49], [0.93, 9.77, 38.97], [2.38, 1.02, 38.45], [0.92, 2.36, 37.94], [2.37, 3.57, 37.43], [0.86, 1.95, 36.11], [2.33, 3.16, 35.36], [2.4, 9.59, 35.19], [0.96, 0.81, 34.66], [2.82, 5.06, 33.04]], "relaxed_positions_A": [[0.0, 0.04, 7.38], [1.46, 4.21, 8.55], [0.0, 1.66, 8.62], [1.45, 0.85, 9.86], [0.0, 3.34, 9.8], [1.45, 4.18, 11.1], [0.0, 1.69, 11.14], [0.0, 10.06, 12.44], [1.45, 2.52, 12.44], [1.45, 0.84, 13.78], [0.0, 3.36, 13.78], [1.45, 4.19, 15.07], [0.0, 1.68, 15.07], [1.45, 0.84, 16.36], [0.0, 3.36, 16.36], [0.0, 0.0, 17.7], [1.45, 2.52, 17.7], [1.45, 4.19, 19.03], [0.0, 1.68, 19.03], [1.45, 0.84, 20.32], [0.0, 3.36, 20.32], [1.45, 4.19, 21.62], [0.0, 1.68, 21.62], [0.0, 0.0, 22.95], [1.45, 2.52, 22.95], [1.45, 0.84, 24.28], [0.0, 3.36, 24.28], [1.45, 4.19, 25.58], [0.0, 1.68, 25.58], [1.45, 0.84, 26.87], [0.0, 3.36, 26.87], [0.01, 0.0, 28.21], [1.46, 2.52, 28.21], [1.46, 4.2, 29.54], [0.01, 1.68, 29.54], [1.47, 0.84, 30.84], [2.91, 3.36, 30.82], [1.44, 4.16, 32.1], [0.01, 1.72, 32.12], [1.49, 2.42, 33.49], [0.0, 5.07, 7.38], [1.46, 9.25, 8.55], [0.0, 6.7, 8.62], [1.45, 5.89, 9.86], [0.0, 8.37, 9.8], [1.45, 9.21, 11.1], [0.0, 6.73, 11.14], [0.0, 5.03, 12.44], [1.45, 7.56, 12.44], [1.45, 5.87, 13.78], [0.0, 8.39, 13.78], [1.45, 9.23, 15.07], [0.0, 6.71, 15.07], [1.45, 5.87, 16.36], [0.0, 8.39, 16.36], [0.0, 5.03, 17.7], [1.45, 7.55, 17.7], [1.45, 9.23, 19.03], [0.0, 6.71, 19.03], [1.45, 5.87, 20.32], [0.0, 8.39, 20.32], [1.45, 9.23, 21.62], [0.0, 6.71, 21.62], [0.0, 5.03, 22.95], [1.45, 7.55, 22.95], [1.45, 5.87, 24.28], [0.0, 8.39, 24.28], [1.45, 9.23, 25.58], [0.0, 6.71, 25.58], [1.45, 5.87, 26.87], [0.0, 8.39, 26.87], [2.91, 5.04, 28.21], [1.46, 7.55, 28.21], [1.47, 9.24, 29.53], [0.01, 6.71, 29.54], [1.47, 5.88, 30.84], [0.03, 8.39, 30.82], [1.5, 9.19, 32.1], [0.03, 6.76, 32.11], [1.46, 7.45, 33.5], [2.33, 5.76, 56.65], [0.87, 6.86, 56.22], [2.33, 8.19, 55.74], [0.87, 9.52, 55.25], [0.87, 5.73, 54.66], [0.88, 9.16, 53.35], [0.88, 5.38, 52.8], [2.33, 6.71, 52.3], [0.88, 8.03, 51.8], [2.33, 9.29, 51.28], [0.88, 7.73, 49.9], [2.33, 8.99, 49.38], [2.33, 5.28, 48.86], [0.88, 6.59, 48.34], [2.33, 7.86, 47.82], [0.88, 6.29, 46.44], [2.33, 7.56, 45.92], [0.88, 8.88, 45.4], [0.88, 5.16, 44.88], [2.33, 6.42, 44.36], [0.88, 4.86, 42.98], [2.33, 6.13, 42.46], [0.88, 7.44, 41.94], [2.33, 8.76, 41.42], [2.33, 4.99, 40.9], [2.33, 8.46, 39.52], [2.33, 4.69, 39.0], [0.88, 6.01, 38.49], [2.34, 7.34, 37.99], [0.9, 8.58, 37.45], [2.39, 7.03, 36.13], [0.93, 8.2, 35.46], [0.78, 4.6, 35.22], [2.22, 5.9, 34.71], [0.13, 0.04, 33.03], [0.88, 0.73, 56.65], [2.33, 1.82, 56.22], [0.87, 3.16, 55.74], [2.33, 4.49, 55.25], [2.33, 0.69, 54.66], [2.33, 4.13, 53.35], [2.33, 0.35, 52.8], [0.88, 1.67, 52.3], [2.33, 2.99, 51.8], [0.88, 4.26, 51.28], [2.33, 2.69, 49.9], [0.88, 3.96, 49.38], [0.88, 0.24, 48.86], [2.33, 1.56, 48.34], [0.88, 2.82, 47.82], [2.33, 1.26, 46.44], [0.88, 2.53, 45.92], [2.33, 3.84, 45.4], [2.33, 0.13, 44.88], [0.88, 1.39, 44.36], [2.33, 9.9, 42.98], [0.88, 1.09, 42.46], [2.33, 2.41, 41.94], [0.88, 3.73, 41.42], [0.88, -0.04, 40.9], [0.88, 3.43, 39.52], [0.88, 9.73, 39.0], [2.32, 0.98, 38.48], [0.87, 2.31, 37.97], [2.3, 3.56, 37.43], [0.79, 1.99, 36.11], [2.23, 3.16, 35.41], [2.38, 9.62, 35.23], [0.93, 0.84, 34.7], [2.82, 5.07, 33.04]], "largest_force_eV_per_A": 0.044}, "notes_on_the_results": {"warnings": ["Alone, the slab of MgMoN₂ has states deep in its gap, as a face that isn't fully reconstructed does. Its bare levels, the dipole and the work may therefore be far from a real surface's, and so may the line-up where the crystals hardly bond.", "In r²SCAN's narrower gaps the two crystals' bands overlap, so charge that passes between them may make the offsets too small.", "The joined cell has rearranged, moving an atom of Li in Li₂PdO₂ by 3.8 Å, and another search could end elsewhere.", "The crystals have begun to react or mix, and the values include that. These atoms have lost at least half of their shortest bonds to their own crystal, and are bonded to the other: 2 Li of Li₂PdO₂ (from O to N)."]}, "run_times": ["structure search with the learned potential PET-MAD and D3 (150 atoms): 287 s on 16 vCPUs (Intel Xeon).", "r²SCAN+rVV10 potentials and edges of a bulk crystal in our DFT code, 2 runs (5 to 8 atoms): 4 to 11 s each on 16 vCPUs (AMD EPYC, Intel Xeon).", "HSE06 band edges of a bulk crystal in our DFT code, 2 runs (5 to 8 atoms): 5 to 6 s each on 16 vCPUs (AMD EPYC).", "r²SCAN+rVV10 relaxation of a slab in our DFT code, 3 runs (70 to 150 atoms): 60 to 535 s each on 16 vCPUs (AMD EPYC, Intel Xeon).", "r²SCAN+rVV10 single point of a slab in our DFT code, 3 runs (70 to 150 atoms): 36 to 572 s each on 16 vCPUs (AMD EPYC, Intel Xeon)."]}